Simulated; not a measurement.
{"subject": "Diffusion of C as an interstitial along the coincidence interface of Al-terminated θ-CuAl2(001) with N-terminated WC-type TaN(0001)", "series": ["Interstitials diffusing along the coincidence interface of Al-terminated θ-CuAl2(001) with N-terminated WC-type TaN(0001), in which the moving element changes", "Diffusion of C as an interstitial along interfaces of CuAl2 (θ phase), in which the liner or cap changes"], "method": "Plane-wave PAW r²SCAN, at a cutoff of 510 eV, with no spin–orbit coupling, zero-point energy, tunnelling or entropy. The periodic cell has 210 sites and one defect, 8.5 Å from its images. Its size is fixed, as are the atoms at its second interface, 13.8 Å away through the CuAl2 and 9.8 Å on the other side. The perfect crystal's cell has 96 sites, and meshes that are about as dense. A learned potential proposed the defect's forms and the hops between them, some of several atoms at once, from 4.5 Å into the CuAl2, where heights are negative, to 1.0 Å beyond the interface. The guest wasn't tried on the sites of the TaN or inside that, where it may lie lower. An optimiser of ours then relaxed on r²SCAN's forces the forms that might be lowest, and the forms and saddles of the lowest routes, aiming at 0.03 eV/Å, on 4 k-points and with a Gaussian smearing of 0.25 eV. Those runs had no spin. Hops in which atoms pass from site to site in a ring round the cell, or that take an antisite about half its width from the rest of the defect, were left out. Each relaxed hop was traced from end to end, in steps that move no atom by more than about 1 Å, so a short one may have no points but its ends and its top. No frequencies were calculated. Each energy is a single point on 24 k-points, with a search for lower electronic states, extrapolated from a smearing of 0.15 eV. There the program solves a few k-points and interpolates to the rest, and the search's trials take a coarser mesh. The other methods are such single points on r²SCAN's deciding structures, on 24 k-points, scaled to their own volume of CuAl2: PBEsol (480 eV, lengths × 1.0011) and RPBE (480 eV, lengths × 1.0199). Lengths, charges and moments are r²SCAN's. A route is a chain of hops that carries C on without end, at least partly along the named direction, and its migration barrier is its highest point over that defect's lowest form. Each migration barrier counts from the lowest state in its own cell, so where the interface binds the mover it can have a higher one than the crystal and still carry more.", "known_errors": "In random cases without a gap, a second search, twice as hard and on another potential, changed the easiest direction's value by 0.03 eV on average (2% of the mean value), and by over 0.1 eV in 4 of 32, and the other direction's by 0.02 eV on average (1% of the mean value), and by over 0.1 eV in 3 of 32. In tests, mostly of metals' grain boundaries, a new search in a cell of about twice the area changed the easiest direction's value by 0.15 eV on average (8% of the mean value), and by over 0.1 eV in 7 of 12, and the other direction's by 0.13 eV on average (6% of the mean value), and by over 0.1 eV in 3 of 11. One ordered boundary or interface at 0 K isn't a real one, which is more disordered and has many routes.", "lab_check": "This sort missed its lab check, of activation energies along wires' interfaces. Differences between liners or caps were off by 0.39 eV, or 128% of their measured size. Real liners and caps are often amorphous, and ours are crystals.", "clean_interface": {"method": "r²SCAN", "surface_cells_of_wire_and_partner": [3, 15], "angle_between_their_shortest_lattice_vectors_deg": 15.0, "wire_strain_percent": 0, "partner_principal_strains_percent": [0.1, -3.7], "wire_thickness_A": 13.8, "partner_thickness_A": 9.8, "wire_atoms_in_a_full_layer": 18, "wire_atoms_added_at_the_interface": 15, "wires_outer_layers": [{"atoms": 14, "spacing_from_the_partners_first_layer_A": 1.09}], "pairs_across_the_interface": {"Al-N": {"shortest_A": 1.87, "within_2.3_A": {"pairs_per_nm2": 38.9, "mean_A": 1.99}}, "Al-Ta": {"shortest_A": 2.94, "within_3.49_A": {"pairs_per_nm2": 38.9, "mean_A": 3.05}}, "Cu-N": {"shortest_A": 3.08}}, "work_of_parting_one_layer_within_the_wire_J_m2": 2.54, "found_by": "learned potentials' searches over translations and the number of the wire's formula units, with the lowest forms relaxed in r²SCAN. The orientation and termination were chosen, and the interface was kept sharp.", "antisites": "The clean interface already has Cu on or near sites of the crystal's Al (2.6 to 3.2 Å from the plane) and Al on a site of the crystal's Cu (3.6 Å from the plane). Sites here are named by their atoms in the clean cell. So a guest or vacancy in such an atom's place is really on the other sublattice, and its binding includes that antisite's removal, while the other element in its place restores the crystal's order."}, "doubts": ["Some of these results are doubtful; see the notes after them."], "in_the_perfect_crystal": [{"defect": "C as an interstitial", "searched": {"PET-MAD": {"starts": 31, "forms": 4, "paths": 105}, "r²SCAN": {"forms": 1, "paths": 1, "further_tops_looked_at": 8}}, "forms": [{"form": "A", "C": {"neighbours_A": {"Al": [1.95, 1.95, 1.95, 1.96]}, "next_atom_beyond_those_A": 3.04, "Voronoi_volume_A3": 10.8}, "over_the_lowest_form_eV": {"r²SCAN": 0.0}}], "main_hops": [{"hop": 1, "between_forms": ["A", "A"], "atoms_that_move_A": [["C", 2.4]], "C_at_the_top": {"neighbours_A": {"Al": [1.95, 1.96, 2.09, 2.37, 2.37], "Cu": [2.26, 2.27]}, "next_atom_beyond_those_A": 3.08, "Voronoi_volume_A3": 9.4, "Bader_charge_e": -2.75}, "top_over_its_two_ends_eV": {"r²SCAN": [0.85, 0.85]}, "top_over_the_lowest_form_eV": {"r²SCAN": 0.85}}], "lowest_route_in_any_direction": {"hops_in_a_repeat": 2, "repeat_A": 4.8, "highest_hop": 1, "migration_barrier_eV": {"r²SCAN": 0.85, "PBEsol": 0.72, "RPBE": 0.77}}}], "at_the_interface": [{"defect": "C as an interstitial", "searched": {"PET-MAD": {"starts": 224, "forms": 118, "paths": 668}, "r²SCAN": {"forms": 12, "paths": 6, "further_tops_looked_at": 35}}, "forms": [{"form": "A", "C": {"height_A": -2.37, "neighbours_A": {"Al": [1.92, 1.99, 2.02, 2.05]}, "next_atom_beyond_those_A": 3.09, "Voronoi_volume_A3": 11.8}, "over_the_lowest_form_eV": {"r²SCAN": 0.0}}, {"form": "B", "C": {"height_A": -2.03, "neighbours_A": {"Al": [1.95, 2.0, 2.06, 2.06, 2.18]}, "next_atom_beyond_those_A": 2.75, "Voronoi_volume_A3": 10.5}, "atoms_between_sites": ["Al", "C"], "over_the_lowest_form_eV": {"r²SCAN": 0.04}}, {"form": "C", "C": {"height_A": -1.93, "neighbours_A": {"Al": [2.03, 2.05, 2.07, 2.16, 2.16], "Cu": [2.22]}, "next_atom_beyond_those_A": 2.63, "Voronoi_volume_A3": 9.5}, "atoms_between_sites": ["Al", "Al", "Al", "C", "Cu"], "host_atoms_well_off_their_sites": 3, "over_the_lowest_form_eV": {"r²SCAN": 0.25}}, {"form": "D", "C": {"height_A": -2.0, "neighbours_A": {"Al": [1.93, 1.97, 2.03, 2.04], "Cu": [2.21]}, "next_atom_beyond_those_A": 2.74, "Voronoi_volume_A3": 10.3}, "over_the_lowest_form_eV": {"r²SCAN": 0.26}}, {"form": "E", "C": {"height_A": -2.05, "neighbours_A": {"Al": [1.94, 2.1, 2.14, 2.3], "Cu": [1.98, 2.12]}, "next_atom_beyond_those_A": 2.82, "Voronoi_volume_A3": 9.5}, "atoms_between_sites": ["C", "Cu"], "host_atoms_well_off_their_sites": 1, "over_the_lowest_form_eV": {"r²SCAN": 0.5}}, {"form": "F", "C": {"height_A": -1.94, "neighbours_A": {"Al": [1.9, 1.97, 1.98, 2.1], "Cu": [2.12]}, "next_atom_beyond_those_A": 2.73, "Voronoi_volume_A3": 9.8}, "over_the_lowest_form_eV": {"r²SCAN": 0.54}}], "main_hops": [{"hop": 1, "between_forms": ["F", "C"], "atoms_that_move_A": [["Al", 1.26], ["Cu", 1.19], ["Al", 1.14]], "Al_at_the_top": {"height_A": -3.09, "neighbours_A": {"C": [1.9]}, "next_atom_beyond_those_A": 2.33, "Voronoi_volume_A3": 13.3}, "top_over_its_two_ends_eV": {"r²SCAN": [0.08, 0.36]}, "top_over_the_lowest_form_eV": {"r²SCAN": 0.62}}, {"hop": 2, "between_forms": ["C", "B"], "atoms_that_move_A": [["C", 2.42], ["Al", 1.53], ["Cu", 1.42], ["Al", 0.97]], "C_at_the_top": {"height_A": -2.06, "neighbours_A": {"Al": [1.96, 2.05, 2.07, 2.09, 2.24]}, "next_atom_beyond_those_A": 2.6, "Voronoi_volume_A3": 10.0}, "top_over_its_two_ends_eV": {"r²SCAN": [0.91, 1.12]}, "top_over_the_lowest_form_eV": {"r²SCAN": 1.17}}, {"hop": 3, "between_forms": ["E", "D"], "atoms_that_move_A": [["C", 3.1], ["Cu", 0.81]], "C_at_the_top": {"height_A": -1.97, "neighbours_A": {"Cu": [1.92], "Al": [1.99, 2.05, 2.14]}, "next_atom_beyond_those_A": 2.48, "Voronoi_volume_A3": 10.2}, "top_over_its_two_ends_eV": {"r²SCAN": [0.87, 1.11]}, "top_over_the_lowest_form_eV": {"r²SCAN": 1.36}}, {"hop": 4, "between_forms": ["E", "F"], "atoms_that_move_A": [["C", 2.43]], "C_at_the_top": {"height_A": -2.36, "neighbours_A": {"Al": [1.91, 1.92, 1.93], "Cu": [2.19, 2.26]}, "next_atom_beyond_those_A": 2.73, "Voronoi_volume_A3": 10.0}, "top_over_its_two_ends_eV": {"r²SCAN": [0.94, 0.9]}, "top_over_the_lowest_form_eV": {"r²SCAN": 1.44}}], "lowest_route_along_[010]": {"highest_hop": 4, "migration_barrier_eV": {"r²SCAN": 1.44, "PBEsol": 1.34, "RPBE": 1.22}}, "lowest_route_along_[-100]": {"highest_hop": 4, "migration_barrier_eV": {"r²SCAN": 1.44, "PBEsol": 1.34, "RPBE": 1.22}}}], "result": {"in the perfect crystal": {"migration_barrier_eV": {"r²SCAN": 0.85, "PBEsol": 0.72, "RPBE": 0.77}}, "along [010]": {"migration_barrier_eV": {"r²SCAN": 1.44, "PBEsol": 1.34, "RPBE": 1.22}}, "along [-100]": {"migration_barrier_eV": {"r²SCAN": 1.44, "PBEsol": 1.34, "RPBE": 1.22}}, "segregation_energy_eV_negative_if_bound": {"r²SCAN": -0.53, "PBEsol": -0.52, "RPBE": -0.47}, "easiest_top_over_the_lowest_state_in_the_perfect_crystal_eV": {"r²SCAN": 0.91, "PBEsol": 0.82, "RPBE": 0.76}, "easiest_direction_less_the_perfect_crystal_eV": {"r²SCAN": 0.59, "PBEsol": 0.62, "RPBE": 0.45}, "agreement": "The methods agree on the sign. In r²SCAN, PBEsol and RPBE the migration barrier is higher along the interface. They span 0.17 eV, or 27% of the largest.", "with_the_segregation_energy_counted": {"about": "That difference plus the segregation energy is the change in the activation energy of the flux that this defect carries, while it's dilute and in equilibrium with the perfect crystal. A strongly bound one soon fills its sites, and then gains less. Another defect may carry more.", "easiest_direction_less_the_perfect_crystal_eV": {"r²SCAN": 0.06, "PBEsol": 0.1, "RPBE": -0.02}, "agreement": "In r²SCAN and PBEsol that flux has a higher activation energy along the interface. In RPBE the difference is within 0.05 eV of zero. They span 0.12 eV, or 120% of the largest."}, "log10_rates": {"about": "The common logarithm of (kT/h) exp(−E/kT), per second, with that migration barrier as E. The prefactor is assumed, and entropies and correlation are left out, so it may be off by a few powers of ten. It's for a defect that is already there.", "at_100_C": {"easiest direction": {"r²SCAN": -6.6, "PBEsol": -5.2, "RPBE": -3.6, "spread": 3.0}, "perfect crystal": {"r²SCAN": 1.4, "PBEsol": 3.2, "RPBE": 2.5, "spread": 1.8}}, "at_400_C": {"easiest direction": {"r²SCAN": 2.4, "PBEsol": 3.1, "RPBE": 4.0, "spread": 1.6}, "perfect crystal": {"r²SCAN": 6.8, "PBEsol": 7.8, "RPBE": 7.4, "spread": 1.0}}}}, "structures": {"of": "C as an interstitial, at the interface, relaxed in r²SCAN", "cell_A": [[6.0007, 6.0007, 0.0], [-12.0015, 6.0007, 0.0], [1.5852, -1.3009, 23.6396]], "interface_at_z_A": 11.82, "symbols": "Cu Cu Cu Cu Cu Cu Al Al Al Al Al Al Al Al Al Al Al Al Ta Ta Ta Ta Ta Ta Ta Ta Ta Ta Ta Ta Ta Ta Ta N N N N N N N N N N N N N N N Cu Cu Cu Cu Cu Cu Al Al Al Al Al Al Al Al Al Al Al Al Cu Cu Cu Cu Cu Cu Al Al Al Al Al Al Al Al Al Al Al Al Cu Cu Cu Cu Cu Cu Al Al Al Al Al Al Al Al Al Al Al Al Cu Cu Cu Cu Cu Cu Al Al Al Al Al Al Al Al Al Al Al Al N N N N N N N N N N N N N N N Ta Ta Ta Ta Ta Ta Ta Ta Ta Ta Ta Ta Ta Ta Ta N N N N N N N N N N N N N N N Ta Ta Ta Ta Ta Ta Ta Ta Ta Ta Ta Ta Ta Ta Ta N N N N N N N N N N N N N N N Al Al Al Al Cu Cu Al Al Cu Al Al Cu Al Al Cu C", "lowest_form_A": [[-4.39, 6.07, 22.14], [-5.01, 10.53, 0.31], [-2.65, 1.96, 0.21], [1.98, 3.51, 0.37], [-4.35, 3.86, 0.34], [-2.26, 4.6, 22.76], [-5.24, 8.85, 21.99], [-6.49, 4.3, 21.97], [0.87, 7.96, 22.42], [-8.79, 6.51, 22.09], [2.43, 3.26, 22.12], [0.14, -0.3, 22.0], [-7.89, 7.92, 0.05], [3.18, 6.41, 22.01], [-6.1, 5.56, 0.12], [0.24, 5.35, 22.81], [-0.71, 2.57, 22.01], [-2.41, 8.03, 22.04], [0.44, 1.29, 19.58], [-4.74, 10.48, 19.59], [-2.38, 2.1, 19.61], [4.44, 5.27, 19.61], [-6.81, 8.51, 19.63], [-5.17, 2.9, 19.63], [1.62, 6.07, 19.62], [2.41, 3.3, 19.55], [-8.79, 6.5, 19.52], [-8.01, 3.7, 19.61], [-1.15, 6.88, 19.66], [-0.36, 4.11, 19.62], [-3.97, 7.67, 19.57], [-3.17, 4.88, 19.68], [-6.0, 5.74, 19.59], [-1.16, 0.89, 21.03], [5.71, 4.12, 21.02], [-3.94, 1.64, 20.99], [2.83, 4.85, 21.01], [3.54, 2.09, 20.93], [-0.75, 8.52, 21.18], [0.04, 5.7, 20.96], [0.85, 2.9, 20.97], [1.65, 0.09, 20.95], [-3.58, 9.21, 20.99], [-2.76, 6.54, 20.97], [-1.92, 3.66, 20.97], [-5.59, 7.36, 20.91], [-4.88, 4.52, 20.93], [-7.64, 5.35, 20.95], [-8.53, 5.19, 0.7], [-5.38, 7.98, 0.72], [4.34, 4.41, 0.7], [-0.27, 2.58, 0.22], [-1.95, 4.68, 0.67], [0.6, 7.69, 0.61], [-7.17, 6.75, 2.3], [-3.25, 8.94, 1.62], [-3.9, 6.04, 1.7], [-5.97, 9.88, 2.42], [-1.08, 0.73, 1.84], [-8.92, 8.76, 2.42], [-10.39, 6.84, 1.04], [0.17, 4.22, 2.14], [-1.28, 6.94, 2.03], [-3.09, 2.75, 2.32], [2.3, 5.9, 1.41], [-5.97, 3.78, 2.21], [-5.07, 7.7, 3.16], [-8.1, 4.62, 3.1], [0.82, 1.9, 3.1], [3.93, 4.85, 3.24], [0.85, 7.6, 3.14], [-2.1, 4.85, 3.12], [-4.12, 9.78, 4.37], [-6.08, 5.67, 4.47], [-1.18, 8.67, 4.46], [-9.23, 6.72, 4.25], [1.81, 3.82, 4.62], [5.94, 5.79, 4.42], [-7.26, 8.66, 4.53], [2.89, 6.77, 4.37], [-4.25, 3.83, 4.42], [-0.08, 5.7, 4.53], [-1.16, 2.75, 4.35], [-3.08, 6.81, 4.38], [-8.16, 4.78, 5.51], [-5.12, 7.76, 5.53], [3.92, 4.79, 5.76], [0.82, 1.75, 5.74], [-2.15, 4.78, 5.52], [0.85, 7.73, 5.66], [-7.18, 6.84, 6.76], [-3.11, 8.76, 6.75], [-4.2, 5.71, 6.69], [-6.1, 9.72, 6.7], [-1.39, 1.01, 6.55], [2.89, 2.75, 6.92], [-10.14, 5.74, 6.64], [-0.16, 3.78, 6.79], [-1.24, 6.78, 6.8], [-3.22, 2.91, 6.63], [1.88, 5.65, 6.83], [-6.18, 3.81, 6.76], [-5.08, 7.8, 7.97], [-8.24, 4.79, 7.96], [1.84, 5.84, 9.32], [-0.88, 6.53, 9.32], [-6.78, 3.2, 9.21], [-4.36, 4.02, 8.7], [-4.98, 10.55, 8.9], [-6.13, 5.76, 9.08], [-5.13, 8.86, 11.15], [6.01, 5.71, 11.34], [0.57, 1.6, 8.52], [4.15, 5.09, 8.59], [-8.81, 6.86, 9.04], [4.0, 3.62, 11.23], [0.93, 7.74, 8.23], [-0.9, 2.6, 11.28], [3.13, 6.62, 11.26], [-3.34, 6.51, 9.1], [-1.19, 0.91, 12.27], [-6.37, 10.09, 12.26], [2.0, 7.64, 12.4], [2.86, 4.87, 12.33], [-8.35, 8.07, 12.35], [-0.74, 8.46, 12.36], [0.05, 5.67, 12.39], [0.83, 2.86, 12.33], [-10.37, 6.09, 12.27], [-3.56, 9.28, 12.35], [-2.74, 6.47, 12.36], [-1.93, 3.73, 12.41], [-5.56, 7.31, 12.3], [-4.82, 4.53, 12.42], [-7.59, 5.28, 12.31], [0.42, 1.29, 13.79], [-4.77, 10.49, 13.78], [-2.39, 2.11, 13.78], [4.42, 5.3, 13.79], [-6.76, 8.5, 13.79], [-5.15, 2.89, 13.79], [1.64, 6.08, 13.82], [2.44, 3.28, 13.81], [-8.78, 6.48, 13.79], [-1.97, 9.68, 13.8], [-1.16, 6.88, 13.83], [-0.36, 4.09, 13.83], [-3.96, 7.7, 13.8], [-3.17, 4.87, 13.79], [-5.98, 5.7, 13.81], [-1.18, 0.9, 15.23], [5.63, 4.1, 15.22], [-3.97, 1.69, 15.24], [2.84, 4.89, 15.24], [3.63, 2.09, 15.22], [-0.77, 8.49, 15.25], [0.03, 5.69, 15.27], [0.83, 2.88, 15.24], [1.62, 0.09, 15.22], [-3.57, 9.29, 15.23], [-2.77, 6.49, 15.25], [-1.98, 3.69, 15.25], [-5.57, 7.3, 15.23], [-4.78, 4.5, 15.24], [-7.58, 5.29, 15.23], [0.42, 1.29, 16.68], [-4.77, 10.49, 16.68], [-2.37, 2.09, 16.7], [4.43, 5.29, 16.7], [-6.77, 8.49, 16.69], [-5.17, 2.89, 16.71], [1.63, 6.09, 16.72], [2.43, 3.29, 16.68], [-8.77, 6.49, 16.67], [-7.97, 3.68, 16.7], [-1.17, 6.89, 16.73], [-0.37, 4.09, 16.72], [-3.97, 7.68, 16.7], [-3.17, 4.89, 16.72], [-5.97, 5.69, 16.7], [-1.18, 0.89, 18.12], [5.63, 4.09, 18.12], [-3.98, 1.7, 18.14], [2.84, 4.9, 18.12], [3.62, 2.1, 18.1], [-0.77, 8.5, 18.15], [0.03, 5.7, 18.15], [0.82, 2.89, 18.11], [1.62, 0.09, 18.1], [-3.57, 9.29, 18.11], [-2.76, 6.48, 18.15], [-1.98, 3.7, 18.15], [-5.59, 7.31, 18.11], [-4.78, 4.5, 18.15], [-7.58, 5.29, 18.11], [-2.22, 7.97, 11.21], [-7.16, 6.89, 11.23], [-9.13, 4.84, 11.15], [-6.29, 4.09, 11.34], [2.39, 3.26, 9.32], [-2.12, 4.74, 8.0], [-1.52, 5.23, 11.27], [0.5, 7.24, 11.25], [-7.01, 8.65, 9.16], [-4.38, 6.01, 11.36], [1.25, 4.47, 11.26], [-0.2, 3.92, 9.31], [-2.32, 2.23, 9.0], [2.08, 1.72, 11.28], [-3.26, 8.97, 9.32], [5.77, 6.0, 9.45]], "top_of_the_easiest_route_A": [[-4.39, 6.07, 22.14], [-5.01, 10.53, 0.31], [-2.65, 1.96, 0.21], [1.98, 3.51, 0.37], [-4.35, 3.86, 0.34], [-2.26, 4.6, 22.76], [-5.24, 8.85, 21.99], [-6.49, 4.3, 21.97], [0.87, 7.96, 22.42], [-8.79, 6.51, 22.09], [2.43, 3.26, 22.12], [0.14, -0.3, 22.0], [-7.89, 7.92, 0.05], [3.18, 6.41, 22.01], [-6.1, 5.56, 0.12], [0.24, 5.35, 22.81], [-0.71, 2.57, 22.01], [-2.41, 8.03, 22.04], [0.44, 1.29, 19.58], [-4.74, 10.48, 19.59], [-2.38, 2.1, 19.61], [4.44, 5.27, 19.61], [-6.81, 8.51, 19.63], [-5.17, 2.9, 19.63], [1.62, 6.07, 19.62], [2.41, 3.3, 19.55], [-8.79, 6.5, 19.52], [-8.01, 3.7, 19.61], [-1.15, 6.88, 19.66], [-0.36, 4.11, 19.62], [-3.97, 7.67, 19.57], [-3.17, 4.88, 19.68], [-6.0, 5.74, 19.59], [-1.16, 0.89, 21.03], [5.71, 4.12, 21.02], [-3.94, 1.64, 20.99], [2.83, 4.85, 21.01], [3.54, 2.09, 20.93], [-0.75, 8.52, 21.18], [0.04, 5.7, 20.96], [0.85, 2.9, 20.97], [1.65, 0.09, 20.95], [-3.58, 9.21, 20.99], [-2.76, 6.54, 20.97], [-1.92, 3.66, 20.97], [-5.59, 7.36, 20.91], [-4.88, 4.52, 20.93], [-7.64, 5.35, 20.95], [-8.51, 5.16, 0.7], [-5.38, 8.0, 0.73], [4.34, 4.39, 0.69], [-0.27, 2.61, 0.25], [-1.98, 4.7, 0.66], [0.57, 7.7, 0.61], [-7.16, 6.75, 2.29], [-3.26, 8.96, 1.69], [-3.94, 6.05, 1.72], [-5.96, 9.92, 2.42], [-1.06, 0.71, 1.75], [-8.88, 8.76, 2.4], [-10.35, 6.82, 1.01], [0.14, 4.33, 2.1], [-1.32, 6.96, 2.04], [-3.1, 2.75, 2.32], [2.3, 5.93, 1.37], [-6.0, 3.82, 2.22], [-5.08, 7.74, 3.19], [-8.12, 4.66, 3.15], [0.8, 1.97, 2.98], [3.91, 4.88, 3.18], [0.82, 7.63, 3.14], [-2.14, 4.87, 3.12], [-4.14, 9.84, 4.42], [-6.11, 5.72, 4.5], [-1.21, 8.72, 4.48], [-9.23, 6.77, 4.24], [1.78, 3.9, 4.5], [5.91, 5.83, 4.38], [-7.25, 8.68, 4.52], [2.88, 6.8, 4.39], [-4.28, 3.85, 4.43], [-0.12, 5.74, 4.54], [-1.18, 2.78, 4.33], [-3.1, 6.85, 4.39], [-8.19, 4.87, 5.6], [-5.13, 7.83, 5.57], [3.89, 4.82, 5.63], [0.82, 1.81, 5.53], [-2.18, 4.8, 5.52], [0.82, 7.74, 5.64], [-7.2, 6.95, 6.78], [-3.12, 8.88, 6.8], [-4.23, 5.74, 6.68], [-6.21, 9.81, 6.78], [-1.19, 0.86, 6.74], [2.82, 2.83, 6.78], [-10.25, 5.84, 6.64], [-0.14, 3.7, 6.82], [-1.31, 6.8, 6.79], [-3.08, 2.76, 6.52], [1.93, 5.58, 6.87], [-6.22, 3.84, 6.76], [-5.08, 7.87, 8.0], [-8.25, 4.92, 8.1], [1.84, 5.92, 9.35], [-0.91, 6.56, 9.32], [-6.73, 3.16, 9.21], [-4.32, 3.89, 8.52], [-4.96, 10.64, 8.94], [-5.89, 5.6, 9.04], [-5.16, 8.92, 11.15], [5.98, 5.75, 11.2], [0.26, 1.51, 9.01], [4.22, 5.16, 8.9], [-9.21, 7.12, 8.78], [4.0, 3.72, 11.22], [0.89, 7.68, 8.12], [-0.85, 2.55, 11.29], [3.18, 6.54, 11.29], [-3.34, 6.52, 9.09], [-1.18, 0.9, 12.33], [-6.37, 10.1, 12.3], [2.01, 7.63, 12.41], [2.85, 4.87, 12.36], [-8.38, 8.09, 12.3], [-0.74, 8.45, 12.36], [0.05, 5.67, 12.4], [0.83, 2.89, 12.37], [-10.36, 6.08, 12.27], [-3.57, 9.28, 12.35], [-2.73, 6.47, 12.36], [-1.91, 3.71, 12.41], [-5.56, 7.31, 12.24], [-4.81, 4.53, 12.43], [-7.58, 5.26, 12.27], [0.42, 1.29, 13.8], [-4.77, 10.49, 13.78], [-2.39, 2.11, 13.78], [4.43, 5.29, 13.8], [-6.77, 8.5, 13.78], [-5.15, 2.88, 13.79], [1.64, 6.08, 13.84], [2.44, 3.28, 13.81], [-8.78, 6.48, 13.78], [-1.98, 9.68, 13.79], [-1.16, 6.88, 13.83], [-0.36, 4.08, 13.84], [-3.96, 7.7, 13.79], [-3.16, 4.87, 13.8], [-5.98, 5.69, 13.81], [-1.18, 0.9, 15.24], [5.63, 4.09, 15.22], [-3.97, 1.69, 15.25], [2.84, 4.89, 15.25], [3.63, 2.09, 15.22], [-0.77, 8.49, 15.25], [0.03, 5.7, 15.27], [0.83, 2.88, 15.24], [1.63, 0.09, 15.22], [-3.57, 9.29, 15.22], [-2.77, 6.49, 15.25], [-1.98, 3.69, 15.25], [-5.57, 7.3, 15.23], [-4.77, 4.49, 15.24], [-7.58, 5.29, 15.22], [0.42, 1.29, 16.69], [-4.77, 10.49, 16.68], [-2.37, 2.09, 16.71], [4.43, 5.29, 16.7], [-6.77, 8.49, 16.69], [-5.17, 2.89, 16.72], [1.63, 6.09, 16.72], [2.43, 3.29, 16.69], [-8.77, 6.49, 16.67], [-7.97, 3.68, 16.7], [-1.17, 6.89, 16.73], [-0.37, 4.09, 16.72], [-3.97, 7.68, 16.69], [-3.17, 4.89, 16.72], [-5.97, 5.69, 16.7], [-1.18, 0.89, 18.12], [5.63, 4.09, 18.12], [-3.98, 1.7, 18.15], [2.84, 4.9, 18.12], [3.63, 2.1, 18.1], [-0.77, 8.5, 18.15], [0.02, 5.7, 18.15], [0.82, 2.89, 18.11], [1.62, 0.09, 18.1], [-3.57, 9.29, 18.11], [-2.76, 6.48, 18.15], [-1.98, 3.7, 18.15], [-5.59, 7.31, 18.11], [-4.78, 4.5, 18.15], [-7.58, 5.29, 18.11], [-2.2, 7.96, 11.2], [-7.19, 6.92, 11.32], [-9.16, 4.82, 11.16], [-6.28, 4.04, 11.36], [2.27, 3.42, 9.23], [-2.13, 4.71, 7.98], [-1.51, 5.2, 11.27], [0.54, 7.22, 11.24], [-7.09, 8.69, 9.14], [-4.34, 6.0, 11.38], [1.23, 4.49, 11.27], [-0.26, 3.99, 9.32], [-2.45, 2.17, 9.0], [1.94, 1.75, 11.26], [-3.23, 8.99, 9.32], [-7.51, 6.57, 9.46]]}, "notes_on_the_results": {"doubts": ["For C as an interstitial, at the interface: the host can rebuild around it into a structure that is 0.07 eV lower in r²SCAN, at the relaxations' settings. That was set aside, so its forms here are only metastable, and a route through rebuilt ones might have a lower top."]}, "run_times": ["search for forms and paths on the learned potential PET-MAD (211 atoms): 9,464 s on 16 vCPUs (Intel Xeon).", "r²SCAN relaxations of forms, paths and saddles in the DFT code, 4 runs (211 atoms): 1,196 to 1,739 s each on 16 vCPUs (AMD EPYC 9755, Intel Xeon 6975P-C).", "force constants on the learned potential PET-MAD, from which DFT's optimiser starts, 19 runs (211 atoms): 55 to 144 s each on 8 vCPUs (AMD EPYC, Intel Xeon).", "search for forms and paths on the learned potential PET-MAD, 19 runs (97 to 211 atoms): 5 to 3,975 s each on 8 vCPUs (AMD EPYC, Intel Xeon).", "r²SCAN relaxations of forms, paths and saddles in the DFT code, 27 runs (211 atoms): 13 to 77 s each on one H100.", "r²SCAN single point, with a search for lower electronic states, in the DFT code, 11 runs (210 to 211 atoms): 57 to 60 s each on one H100.", "PBEsol stresses of the perfect crystal, for its lattice, in the DFT code (6 atoms): 51 s on 16 vCPUs (AMD EPYC).", "PBEsol single point, with a search for lower electronic states, in the DFT code, 3 runs (211 atoms): 31 to 42 s each on one H100.", "RPBE stresses of the perfect crystal, for its lattice, in the DFT code (6 atoms): 49 s on 16 vCPUs (AMD EPYC).", "RPBE single point, with a search for lower electronic states, in the DFT code, 3 runs (211 atoms): 34 to 42 s each on one H100.", "PBEsol single point, with a search for lower electronic states, in the DFT code (210 atoms): 1,022 s on 16 vCPUs (Intel Xeon).", "RPBE single point, with a search for lower electronic states, in the DFT code (210 atoms): 638 s on 16 vCPUs (AMD EPYC).", "r²SCAN relaxations of forms, paths and saddles in the DFT code, 7 runs (97 atoms): 76 to 3,200 s each on 8 vCPUs (AMD EPYC 9755).", "r²SCAN single point, with a search for lower electronic states, in the DFT code, 3 runs (96 to 97 atoms): 305 to 665 s each on 8 vCPUs (AMD EPYC, AMD EPYC 9755).", "PBEsol single point, with a search for lower electronic states, in the DFT code, 3 runs (96 to 97 atoms): 174 to 254 s each on 8 vCPUs (AMD EPYC, AMD EPYC 9755).", "RPBE single point, with a search for lower electronic states, in the DFT code, 3 runs (96 to 97 atoms): 230 to 308 s each on 8 vCPUs (AMD EPYC, AMD EPYC 9755)."]}